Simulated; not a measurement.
{"series": "Pairs of Si on a site of Al with a defect on a site of N in wurtzite AlN, at the charge +2", "what_changes": "the partner", "about": "These values are gathered from the members' own records, and the series may have further members that aren't given here. A pair of members is compared in the methods that have both. The methods disagree on it if two put it in opposite orders, each by more than any stated margin, and it's otherwise too close to tell if one is within that margin. Signs are counted likewise. A percentage is null where the mean size is within the margin. Agreement between methods doesn't show that they're right.", "quantities": [{"quantity": "the relaxation volume with the Fermi level tied to the conduction band's edge, in Å³", "methods_and_checks": ["Plane-wave PAW DFT, from supercells' stresses, with each method on its own lattice. Against measurements, and as a share of their mean size, HSE06 missed the volumes of 12 dopants in Si, Ge, GaAs and diamond by 20% on average, the pressure shifts of 16 levels in Si, Ge, GaAs and InP by 19%, and the traceless dipoles of 6 defects in Si and diamond by 26%, with every clear sign right. Most of those levels' shifts are largely the band's own. No other host was checked, and so no oxide or nitride."], "members": [{"member": "C on a site of N", "note": "In the search this pair lay above its separated parts at every Fermi level, so it isn't bound, and would last only while they can't move.", "HSE06": 16.2, "DD-r²SCAN": 16.3, "r²SCAN": 15.6}, {"member": "O on a site of N", "note": "In the search this pair lay above its separated parts at every Fermi level, so it isn't bound, and would last only while they can't move.", "HSE06": 11.2, "DD-r²SCAN": 11.1, "r²SCAN": 11.0}, {"member": "S on a site of N", "note": "In the search this pair lay above its separated parts at every Fermi level, so it isn't bound, and would last only while they can't move.", "HSE06": 23.7, "DD-r²SCAN": 23.7, "r²SCAN": 23.6}], "agreement": {"margin": 0.7, "all methods": {"on_each_member's_sign": {"agree": 3, "disagree": 0}, "on_each_pair's_order": {"agree": 3, "disagree": 0}}, "DD-r²SCAN against HSE06": {"on_each_member's_sign": {"agree": 3, "disagree": 0}, "on_each_pair's_order": {"agree": 3, "disagree": 0}, "mean_difference": 0.0, "mean_absolute_difference_as_percent_of_the_mean_size": 0.4, "mean_absolute_difference_in_changes_between_members_as_percent_of_their_mean_size": 1.6}, "r²SCAN against HSE06": {"on_each_member's_sign": {"agree": 3, "disagree": 0}, "on_each_pair's_order": {"agree": 3, "disagree": 0}, "mean_difference": -0.3, "mean_absolute_difference_as_percent_of_the_mean_size": 1.8, "mean_absolute_difference_in_changes_between_members_as_percent_of_their_mean_size": 4.0}}}]}